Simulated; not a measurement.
{"series": "Adsorption of single atoms on β-Si₃N₄(0001) with 6.0 Si–H and 6.0 NH per nm²", "what_changes": "the element", "about": "These values are gathered from the members' own records, and the series may have further members that aren't given here. A pair of members is compared in the methods that have both. The methods disagree on it if two put it in opposite orders, each by more than any stated margin, and it's otherwise too close to tell if one is within that margin. Signs are counted likewise. A percentage is null where the mean size is within the margin. Agreement between methods doesn't show that they're right.", "quantities": [{"quantity": "adsorption energy, in eV", "methods_and_checks": ["Plane-wave PAW DFT, with one adsorbate in a periodic slab's cell. A learned potential proposed the poses, r²SCAN+rVV10 relaxed the best, and the other functionals took its lowest structure, which they relaxed again on metals and left as it was elsewhere, so another form may be lower in them. Each value is for the lowest structure found in which the adsorbate stays whole, counted from the clean slab and the free adsorbate, and is negative for binding. A member that reacted in every start, or in effect in its lowest structure, is missing. Reactions weren't searched for and no barrier was calculated, so a member with no remark on a lower product may be only metastable too. Members can also differ in their cell, as each one's coverage shows, and unlike surfaces in their slab's thickness and in how fully they're ended."], "members": [{"member": "H", "note": "0.7 per nm²; no bond to the surface; its class is unchecked against measurements", "r²SCAN+rVV10": -0.13, "rev-vdW-DF2": -0.15, "RPBE-D3": -0.09, "HSE06-D3": -0.05, "ωB97M-V": 0.03}, {"member": "N", "note": "0.7 per nm²; N bonded to the surface's Si at 1.71 Å, with 1 Si–N bond of the slab opened; the search also met a lower product of a reaction, at -3.95 eV in r²SCAN+rVV10; its class is unchecked against measurements", "r²SCAN+rVV10": -1.78, "rev-vdW-DF2": -2.2, "RPBE-D3": -1.98, "HSE06-D3": -1.89, "ωB97M-V": -1.7}, {"member": "O", "note": "0.7 per nm²; O bonded to the surface's Si at 1.66 Å, with 1 Si–N bond of the slab opened; the search also met a lower product of a reaction, at -6.53 eV in r²SCAN+rVV10; its class is unchecked against measurements", "r²SCAN+rVV10": -2.61, "rev-vdW-DF2": -2.94, "RPBE-D3": -2.52, "HSE06-D3": -2.44, "ωB97M-V": -2.56}, {"member": "Cl", "note": "0.7 per nm²; hydrogen-bonded; on a denser k-mesh than usual; this state may have a partly filled band, so its energy may depend more than usual on the coverage; its class is unchecked against measurements; its own record has a doubt", "r²SCAN+rVV10": -1.14, "rev-vdW-DF2": -1.41, "RPBE-D3": -1.33}], "agreement": {"margin": 0.05, "all methods": {"on_each_member's_sign": {"agree": 3, "disagree": 0, "too_close_to_tell": 1}, "on_each_pair's_order": {"agree": 6, "disagree": 0}}, "rev-vdW-DF2 against r²SCAN+rVV10": {"on_each_member's_sign": {"agree": 4, "disagree": 0}, "on_each_pair's_order": {"agree": 6, "disagree": 0}, "mean_difference": -0.26, "mean_absolute_difference_as_percent_of_the_mean_size": 18.4, "mean_absolute_difference_in_changes_between_members_as_percent_of_their_mean_size": 15.6}, "RPBE-D3 against r²SCAN+rVV10": {"on_each_member's_sign": {"agree": 4, "disagree": 0}, "on_each_pair's_order": {"agree": 6, "disagree": 0}, "mean_difference": -0.065, "mean_absolute_difference_as_percent_of_the_mean_size": 9.2, "mean_absolute_difference_in_changes_between_members_as_percent_of_their_mean_size": 13.6}, "HSE06-D3 against r²SCAN+rVV10": {"on_each_member's_sign": {"agree": 2, "disagree": 0, "too_close_to_tell": 1}, "on_each_pair's_order": {"agree": 3, "disagree": 0}, "mean_difference": 0.0467, "mean_absolute_difference_as_percent_of_the_mean_size": 8.0, "mean_absolute_difference_in_changes_between_members_as_percent_of_their_mean_size": 11.3}, "ωB97M-V against r²SCAN+rVV10": {"on_each_member's_sign": {"agree": 2, "disagree": 0, "too_close_to_tell": 1}, "on_each_pair's_order": {"agree": 3, "disagree": 0}, "mean_difference": 0.0967, "mean_absolute_difference_as_percent_of_the_mean_size": 6.4, "mean_absolute_difference_in_changes_between_members_as_percent_of_their_mean_size": 4.4}}}]}